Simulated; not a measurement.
{"property": "local vibrational modes of a defect", "host": "hafnon, HfSiO₄", "formula": "HfSiO4", "defect": "P on a site of Si paired with Ti on a site of Hf", "symbol": "P_Si–Ti_Hf", "charge": "+1", "space_group_of_the_host": "I4_1/amd", "series": ["Local modes of P on a site of Si paired with another defect, in hafnon, HfSiO₄", "Local modes of P_Si–Ti_Hf in hafnon, HfSiO₄, by charge", "Local modes of P_Si–Ti_Hf(+1) across hosts"], "method": "Every value is calculated by DFT, and not measured, in the plane-wave PAW program VASP 6.6.1, and is in the meta-GGA r²SCAN unless it's under another method's name. The cell has 96 sites, on the lattice of r²SCAN in our DFT code, with one mean-value k-point, a cutoff of 500 eV and the PAW files Hf_sv_GW, O_GW_new, P_GW, Si and Ti_sv_GW. Its charge has a uniform background, and its forces no correction for that. Each run began with a rough one in PBEsol, from neutral atoms, whose mismatch in charge can set off a BRMIX warning there. The form and spin that it starts from were the lowest at this charge in HSE06, in a search of many sites, shapes and spins in our DFT code, on an earlier build, in which this charge is stable for some Fermi levels. That leaves out states whose carrier spreads into the host's bands. Such a search misses a lower form in about 4% of cases. r²SCAN relaxed that start, and moved the light atom (P#1) by ±0.02 Å along three axes. The other force constants began as the perfect supercell's in r²SCAN, with guessed springs for new bonds. Those that a local mode needs were then calculated, by further moves along it, until at least 95% of it lay along calculated moves. That analysis is by our own code. To compare methods, the screened hybrid HSE06 and the GGAs PBEsol and RPBE were each set to relax the defect in that cell, and to move it there along the highest of those modes, up to three (only the highest of a degenerate set), allowing for a small change in their shape. All keep that one lattice. Each method's own would change its values. There is no dispersion term, spin–orbit coupling, temperature or zero-point expansion of the lattice.", "lab_check": "For modes of heavier atoms, r²SCAN passed a check against 45 measured lines in semiconductors, with none in an oxide. It found no mode for one. Its harmonic values of the rest were 2.0% off on average and 9% at worst, and its changes between defects in one host were 8% off, with the right sign in 269 of the 270 that were over 3%. HSE06 was about 2% off, and PBEsol and RPBE 3 to 4% too low. Over both H and heavier atoms, 45 isotope shifts were 4.6% off. Most of the measured lines were read in abstracts, reviews and tables, and no mode in a gap of the host's bands was among them.", "known_error": "In 95 defects in oxides, nitrides and other crystals with wide gaps, a cell of about twice this size changed local modes by 0.5% on average and 2.6% at most, but for one that relaxed otherwise. A 2×2×2 k-mesh changed those of about 120 defects by 0.2% on average and 3% at most. Harder PAW files at 950 eV changed 115 defects' modes by 0.5% on average and 7% at most. Moving every atom changed three defects' by at most 0.2%. A mode near a band's edge can count as local in one cell and not in another, and one can be missed if it's weakly localised, above all in a gap, or if it lies mostly on a displaced neighbour. Under 1,000 cm⁻¹ HSE06's values, which come from its forces, are now and then rough. ", "definitions": "A local mode here lies outside the perfect crystal's phonon bands (over 1% above their top, or in a gap and 2.5% clear of them), and has at least 30% of its kinetic energy on the light atoms and their neighbours. The defect's other atoms may have modes of their own, which are given apart, and only where they were calculated and lie over 2% above the bands. The point group is that of the atoms within about 3 Å of the defect, to 0.05 Å. Modes that it makes degenerate are given as one, at their mean, since the cell's shape and its k-points can split them, and can lower the point group too. Wavenumbers are harmonic unless they're called anharmonic, and are for each element's commonest isotope. Whether a mode shows in infrared absorption or Raman scattering isn't calculated. A light atom's force constants and own wavenumbers are with every other atom held, along its three principal axes, and aren't lines of a spectrum. Its quartiles are those of the wavenumbers among which its kinetic energy along that axis is shared once all atoms move. Inside the host's bands these are rough, since they rest mostly on the perfect crystal's force constants, and are no sharp lines. A small v is a vacancy.", "structure_in_r²SCAN": {"shape": "One P lies on a 4-fold site of Si, with 4 O at 1.53 to 1.55 Å. One Ti lies on an 8-fold site of Hf, with 8 O at 2.01 to 2.42 Å. Those two atoms are 3.08 Å apart.", "point_group": "C2v", "atoms_Å": {"P#1": "0.000 0.000 0.000", "O#2": "1.184 0.000 -0.973", "O#3": "-1.183 0.000 -0.973", "O#4": "0.000 1.172 1.012", "O#5": "-0.001 -1.172 1.012", "Ti#6": "0.000 0.000 -3.079"}, "largest_force_left_eV/Å": 0.007}, "electrons_in_r²SCAN": {"net_spin_μB": 0, "least_gap_within_one_spin_at_the_k_point_eV": 3.14, "energies_of_other_net_spins_above_it_unrelaxed_eV": {"2 μB": 3.52}}, "top_of_the_host's_phonon_bands_in_r²SCAN": "1117 cm⁻¹, from the force constants of a perfect cell of 180 sites. Those lack the long-range field of the longest longitudinal optical waves, which may lie higher, or in a gap. Without that field a gap among the optical bands can also close, and a mode in it then isn't listed.", "local_modes": [{"r²SCAN_wavenumber_cm⁻¹": 1133, "degeneracy": 1, "lies": "1% above the host's phonon bands, but so near them that the longest longitudinal optical waves, which the cell lacks, may reach it", "shares_of_its_kinetic_energy": {"P#1": 0.28, "O#3": 0.16, "O#2": 0.15, "O#4": 0.07, "O#5": 0.07}, "moves_for_a_longest_of_1": {"P#1": "0.01 0.00 0.96", "O#2": "0.81 0.00 -0.56", "O#3": "-0.82 0.00 -0.57", "O#4": "0.00 -0.54 -0.41", "O#5": "0.00 0.53 -0.40"}, "changes_of_bonds_with_those_moves": {"P#1–O#3": 1.61, "P#1–O#2": 1.59, "P#1–O#4": -1.3, "P#1–O#5": -1.29}, "direction_of_P#1's_move": "0° from the c axis", "by_method_cm⁻¹": {"r²SCAN": 1133, "HSE06": 1143, "PBEsol": 1111, "RPBE": 1122}, "methods'_range_as_%_of_their_mean": 2.8}], "light_atoms_in_r²SCAN": [{"atom": "P#1", "neighbours_Å": {"O#3": 1.532, "O#2": 1.532, "O#4": 1.548, "O#5": 1.548}, "principal_axes": [{"axis": "0.00 0.00 1.00", "force_constant_eV/Å²": 72.3, "own_wavenumber_cm⁻¹": 797, "quartiles_cm⁻¹": [360, 680, 1130]}, {"axis": "1.00 0.01 0.00", "force_constant_eV/Å²": 58.6, "own_wavenumber_cm⁻¹": 717, "quartiles_cm⁻¹": [330, 540, 1050]}, {"axis": "-0.01 1.00 0.00", "force_constant_eV/Å²": 53.9, "own_wavenumber_cm⁻¹": 688, "quartiles_cm⁻¹": [340, 540, 980]}]}], "bonds_by_method_Å": {"mean from P#1 to O#3, O#2, O#4 and O#5": {"r²SCAN": 1.54, "HSE06": 1.539, "PBEsol": 1.551, "RPBE": 1.55}}, "host_crystal": {"primitive_cell_Å": ["3.2906 3.2906 2.9854", "-3.2906 -3.2906 2.9854", "3.2906 -3.2906 -2.9854"], "supercell_matrices": {"96 sites": [[-2, 0, 0], [0, 0, -2], [-2, -2, -2]]}}, "run_times": ["r²SCAN relaxation, force constants and local modes, in VASP, in the small cell (96 atoms): 5,798 s on 16 vCPUs (Intel Xeon).", "HSE06 relaxation and displacements, in VASP, in the small cell (96 atoms): 2,327 s on 32 vCPUs (AMD EPYC).", "PBEsol relaxation and displacements, in VASP, in the small cell (96 atoms): 639 s on 16 vCPUs (Intel Xeon).", "RPBE relaxation and displacements, in VASP, in the small cell (96 atoms): 740 s on 16 vCPUs (Intel Xeon).", "r²SCAN single point at another spin, in VASP, in the small cell (96 atoms): 336 s on 16 vCPUs (Intel Xeon)."]}